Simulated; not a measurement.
{"formula": "Y3GeO5(OH)3", "space_group": "P2_1/m", "property": "effective masses", "method": {"name": "r²SCAN without spin–orbit coupling or phonons, as the bare bands' conductivity masses, averaged over each edge's carriers at 300 K", "program": "The DFT code and BoltzTraP2 26.3.1", "known_error": "In our tests against HSE06 with spin–orbit coupling, r²SCAN's mean masses were 8% off for the electrons of 12 semiconductors and 13% off for the holes of nine, which were mostly too light."}, "notes": ["A carrier's mass is the harmonic mean over directions.", "The distance to the next band is the least at one k-point, among the states within 0.1 eV of the edge.", "Values are capped at 50 mₑ. A heavier mass is only rough, and the interpolation's noise can make it far too light.", "Coordinates of k are in the reciprocal axes of the conventional cell.", "The remaining notes are on the crystal's structure and ground state.", "The gap in r²SCAN is typically 20 to 30% too narrow, by our tests."], "structure": {"cell": {"a": 5.499, "b": 10.254, "c": 5.875, "beta": 105.12}, "sites": [["Y", "2e", 0.2213, 0.25, 0.1896], ["Y", "4f", 0.3162, 0.0431, 0.699], ["Ge", "2e", 0.8064, 0.25, 0.5267], ["O", "2e", 0.4445, 0.25, 0.8979], ["O", "2e", 0.9318, 0.25, 0.8363], ["O", "4f", 0.007, 0.627, 0.5938], ["O", "4f", 0.2705, 0.0184, 0.0674], ["O", "4f", 0.4542, 0.6306, 0.539], ["H", "2e", 0.6254, 0.25, 0.9091], ["H", "4f", 0.1596, 0.5507, 0.0903]], "relaxed_in": "r²SCAN", "starting_structure": "a guess, made by putting other elements into another crystal's structure, and relaxing or resizing it with learned potentials"}, "values": {"electron_mass_mₑ": 0.52, "electron_masses_by_direction_mₑ": {"at 12° from c": 0.5, "across that direction": 0.53}, "electron_density_of_states_mass_mₑ": 0.51, "effective_density_of_conduction_states_at_300_K_per_cm3": 9.1e+18, "conduction_bottom_at": "Γ", "distance_to_the_next_conduction_band_eV": 0.79, "hole_mass_mₑ": 2.2, "hole_masses_by_direction_mₑ": {"along b": 0.92, "along a": 4.3, "normal to the ab plane": "over 50"}, "hole_density_of_states_mass_mₑ": 5.3, "effective_density_of_valence_states_at_300_K_per_cm3": 3e+20, "valence_top_at": "zone-boundary point k = (0, 0, 0.5)", "distance_to_the_next_valence_band_eV": 0.02}, "ground_state": {"method": "r²SCAN", "program": "dft", "energy_above_hull_meV_per_atom": 0, "magnetic_order": "none"}, "notes_on_the_results": {"notes": ["Holes, whose edge lies at the zone-boundary point k = (0, 0, 0.5): 0.92 mₑ along b, 4.27 along a and 81 normal to the ab plane, with a harmonic mean of 2.25. Their density-of-states mass, with all bands and valleys, is 5.27 mₑ. At the edge's own wavevector, the next band lies 0.20 eV lower. Among the states within 0.1 eV of the edge, that vertical distance falls to about 0.02 eV."]}, "run_times": {"this_property": ["r²SCAN single point with band energies, 5 runs (30 atoms, 32 k-points): from 11 s (bands at 58 k-points) to 48 s (bands at 320 k-points) on 16 vCPUs (Intel Xeon), summing to 3.3 min.", "r²SCAN single point with band energies (30 atoms, 32 k-points, bands at 1 k-point): 15 s on 4 vCPUs (Intel Xeon).", "BoltzTraP2, band interpolation and Boltzmann transport (30 atoms, 9 bands, 563 irreducible k-points): 6 s on 4 vCPUs (AMD EPYC).", "Together these used 54 vCPU-minutes."]}}